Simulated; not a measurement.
{"formula": "TiSnF6", "space_group": "C2/c", "property": "infrared spectrum", "method": {"name": "r²SCAN, from the harmonic vibrations at Γ and the Born charges", "program": "dft", "known_error": "In our tests of r²SCAN on 200 measured infrared and Raman lines of 41 crystals, half of the frequencies were within 1.6% and nine in ten within 7%, soft ones worst, but no intensity was compared with a measurement."}, "notes": ["By symmetry, the optical modes are 10Ag + 11Bg, seen in Raman spectra alone; and 12Au + 12Bu, seen in infrared spectra alone.", "Only a few kinds of bond are examined in naming a mode's motion, so it may also stretch others.", "The lines are at their harmonic, transverse frequencies. Stability away from Γ wasn't calculated. Intensities are areas, averaged over directions and for a mole of the formula as it's written. A relative one has the largest as 100, and is null where symmetry forbids the line. Brackets give the direction of the field that is absorbed. Only the main shares of the kinetic energy are given.", "The values leave out spin–orbit coupling.", "The remaining notes are on the crystal's structure and ground state.", "The gap of a halide in r²SCAN is typically 25 to 35% too narrow, by our tests."], "caution": "Some of these results are doubtful; see the notes after them.", "values": {"infrared_active_lines": 24, "strongest_line_cm-1": 495, "its_intensity_km_per_mol": 920, "total_intensity_km_per_mol": 4764, "highest_polar_longitudinal_frequency_cm-1": 696, "lines": [{"frequency_cm-1": 35, "symmetry": "Bg", "relative_intensity": null, "raman_active": true, "kinetic_energy": "F 56%, Sn 44%", "motion": "turns TiF₆ groups"}, {"frequency_cm-1": 39, "symmetry": "Bu (⊥ b)", "relative_intensity": 37, "raman_active": false, "kinetic_energy": "F 52%, Sn 44%"}, {"frequency_cm-1": 74, "symmetry": "Bu (⊥ b)", "relative_intensity": 34, "raman_active": false, "kinetic_energy": "F 46%, Sn 41%"}, {"frequency_cm-1": 75, "symmetry": "Ag", "relative_intensity": null, "raman_active": true, "kinetic_energy": "Sn 65%, F 35%"}, {"frequency_cm-1": 77, "symmetry": "Bg", "relative_intensity": null, "raman_active": true, "kinetic_energy": "F 67%, Sn 33%", "motion": "turns TiF₆ groups"}, {"frequency_cm-1": 81, "symmetry": "Au (∥ b)", "relative_intensity": 9, "raman_active": false, "kinetic_energy": "F 68%, Sn 16%, Ti 15%", "motion": "shifts TiF₆ groups"}, {"frequency_cm-1": 85, "symmetry": "Bu (⊥ b)", "relative_intensity": 21, "raman_active": false, "kinetic_energy": "F 77%", "motion": "shifts TiF₆ groups"}, {"frequency_cm-1": 88, "symmetry": "Bg", "relative_intensity": null, "raman_active": true, "kinetic_energy": "F 58%, Sn 42%", "motion": "turns TiF₆ groups"}, {"frequency_cm-1": 90, "symmetry": "Au (∥ b)", "relative_intensity": 0, "raman_active": false, "kinetic_energy": "F 75%, Ti 23%", "motion": "shifts TiF₆ groups"}, {"frequency_cm-1": 94, "symmetry": "Ag", "relative_intensity": null, "raman_active": true, "kinetic_energy": "F 100%", "motion": "turns TiF₆ groups"}, {"frequency_cm-1": 129, "symmetry": "Bu (⊥ b)", "relative_intensity": 0, "raman_active": false, "kinetic_energy": "F 95%", "motion": "bends TiF₆ groups"}, {"frequency_cm-1": 133, "symmetry": "Au (∥ b)", "relative_intensity": 4, "raman_active": false, "kinetic_energy": "F 89%", "motion": "bends TiF₆ groups"}, {"frequency_cm-1": 139, "symmetry": "Bg", "relative_intensity": null, "raman_active": true, "kinetic_energy": "F 82%, Sn 18%", "motion": "turns TiF₆ groups"}, {"frequency_cm-1": 146, "symmetry": "Ag", "relative_intensity": null, "raman_active": true, "kinetic_energy": "F 98%", "motion": "turns TiF₆ groups"}, {"frequency_cm-1": 154, "symmetry": "Bu (⊥ b)", "relative_intensity": 8, "raman_active": false, "kinetic_energy": "F 95%", "motion": "bends TiF₆ groups"}, {"frequency_cm-1": 166, "symmetry": "Bg", "relative_intensity": null, "raman_active": true, "kinetic_energy": "Sn 55%, F 45%"}, {"frequency_cm-1": 173, "symmetry": "Au (∥ b)", "relative_intensity": 3, "raman_active": false, "kinetic_energy": "F 83%"}, {"frequency_cm-1": 179, "symmetry": "Au (∥ b)", "relative_intensity": 0, "raman_active": false, "kinetic_energy": "F 68%, Sn 18%", "motion": "bends TiF₆ groups"}, {"frequency_cm-1": 179, "symmetry": "Bu (⊥ b)", "relative_intensity": 10, "raman_active": false, "kinetic_energy": "F 91%", "motion": "bends TiF₆ groups"}, {"frequency_cm-1": 189, "symmetry": "Ag", "relative_intensity": null, "raman_active": true, "kinetic_energy": "F 70%, Sn 30%", "motion": "turns TiF₆ groups"}, {"frequency_cm-1": 212, "symmetry": "Au (∥ b)", "relative_intensity": 6, "raman_active": false, "kinetic_energy": "F 92%", "motion": "bends TiF₆ groups"}, {"frequency_cm-1": 259, "symmetry": "Bu (⊥ b)", "relative_intensity": 9, "raman_active": false, "kinetic_energy": "F 69%, Ti 30%", "motion": "bends TiF₆ groups"}, {"frequency_cm-1": 260, "symmetry": "Bg", "relative_intensity": null, "raman_active": true, "kinetic_energy": "F 98%", "motion": "bends TiF₆ groups"}, {"frequency_cm-1": 261, "symmetry": "Ag", "relative_intensity": null, "raman_active": true, "kinetic_energy": "F 100%", "motion": "bends TiF₆ groups"}, {"frequency_cm-1": 276, "symmetry": "Bg", "relative_intensity": null, "raman_active": true, "kinetic_energy": "F 97%", "motion": "bends TiF₆ groups"}, {"frequency_cm-1": 276, "symmetry": "Bu (⊥ b)", "relative_intensity": 7, "raman_active": false, "kinetic_energy": "F 65%, Ti 33%", "motion": "bends TiF₆ groups"}, {"frequency_cm-1": 276, "symmetry": "Au (∥ b)", "relative_intensity": 2, "raman_active": false, "kinetic_energy": "F 78%, Ti 21%", "motion": "bends TiF₆ groups"}, {"frequency_cm-1": 282, "symmetry": "Au (∥ b)", "relative_intensity": 0, "raman_active": false, "kinetic_energy": "F 71%, Ti 28%", "motion": "bends TiF₆ groups"}, {"frequency_cm-1": 283, "symmetry": "Ag", "relative_intensity": null, "raman_active": true, "kinetic_energy": "F 96%", "motion": "bends TiF₆ groups"}, {"frequency_cm-1": 291, "symmetry": "Bg", "relative_intensity": null, "raman_active": true, "kinetic_energy": "F 100%", "motion": "bends TiF₆ groups"}, {"frequency_cm-1": 305, "symmetry": "Ag", "relative_intensity": null, "raman_active": true, "kinetic_energy": "F 100%", "motion": "bends TiF₆ groups"}, {"frequency_cm-1": 315, "symmetry": "Bu (⊥ b)", "relative_intensity": 4, "raman_active": false, "kinetic_energy": "F 63%, Ti 33%", "motion": "bends TiF₆ groups"}, {"frequency_cm-1": 317, "symmetry": "Au (∥ b)", "relative_intensity": 15, "raman_active": false, "kinetic_energy": "F 66%, Ti 28%", "motion": "bends TiF₆ groups"}, {"frequency_cm-1": 422, "symmetry": "Bg", "relative_intensity": null, "raman_active": true, "kinetic_energy": "F 100%", "motion": "stretches Ti–F antisymmetrically"}, {"frequency_cm-1": 432, "symmetry": "Ag", "relative_intensity": null, "raman_active": true, "kinetic_energy": "F 100%", "motion": "stretches Ti–F antisymmetrically"}, {"frequency_cm-1": 443, "symmetry": "Bu (⊥ b)", "relative_intensity": 95, "raman_active": false, "kinetic_energy": "F 60%, Ti 39%", "motion": "stretches Ti–F antisymmetrically"}, {"frequency_cm-1": 475, "symmetry": "Au (∥ b)", "relative_intensity": 59, "raman_active": false, "kinetic_energy": "F 61%, Ti 39%", "motion": "stretches Ti–F antisymmetrically"}, {"frequency_cm-1": 487, "symmetry": "Ag", "relative_intensity": null, "raman_active": true, "kinetic_energy": "F 100%", "motion": "stretches Ti–F antisymmetrically"}, {"frequency_cm-1": 493, "symmetry": "Bg", "relative_intensity": null, "raman_active": true, "kinetic_energy": "F 99%", "motion": "stretches Ti–F antisymmetrically"}, {"frequency_cm-1": 495, "symmetry": "Bu (⊥ b)", "relative_intensity": 100, "raman_active": false, "kinetic_energy": "F 53%, Ti 45%", "motion": "stretches Ti–F antisymmetrically"}, {"frequency_cm-1": 586, "symmetry": "Bu (⊥ b)", "relative_intensity": 38, "raman_active": false, "kinetic_energy": "F 53%, Ti 46%", "motion": "stretches Ti–F antisymmetrically"}, {"frequency_cm-1": 593, "symmetry": "Au (∥ b)", "relative_intensity": 53, "raman_active": false, "kinetic_energy": "F 53%, Ti 47%", "motion": "stretches Ti–F antisymmetrically"}, {"frequency_cm-1": 608, "symmetry": "Bg", "relative_intensity": null, "raman_active": true, "kinetic_energy": "F 100%", "motion": "stretches Ti–F symmetrically"}, {"frequency_cm-1": 611, "symmetry": "Ag", "relative_intensity": null, "raman_active": true, "kinetic_energy": "F 100%", "motion": "stretches Ti–F symmetrically"}, {"frequency_cm-1": 638, "symmetry": "Au (∥ b)", "relative_intensity": 0, "raman_active": false, "kinetic_energy": "F 56%, Ti 44%", "motion": "stretches Ti–F antisymmetrically"}]}, "structure": {"cell": {"a": 9.748, "b": 5.015, "c": 9.907, "beta": 103.46}, "sites": [["Ti", "4c", 0.25, 0.25, 0], ["Sn", "4e", 0, 0.2419, 0.25], ["F", "8f", 0.0925, 0.417, 0.8781], ["F", "8f", 0.1435, 0.0523, 0.4975], ["F", "8f", 0.1868, 0.3753, 0.1545]], "relaxed_in": "r²SCAN", "starting_structure": "a guess, made by putting other elements into another crystal's structure, and relaxing or resizing it with learned potentials"}, "ground_state": {"method": "r²SCAN", "program": "dft", "energy_above_hull_meV_per_atom": 7, "magnetic_order": "none"}, "notes_on_the_results": {"notes": ["The second strongest line, at 443 cm⁻¹, is 95% as strong as the strongest, so a small error could make them change places.", "The Born charges, as means over directions and each element's atoms, are 5.10 for Ti, 3.42 for Sn and −1.42 for F. A line's dipole needn't follow from the mean Born charges, since their principal values run from −3.21 to −0.51 for F.", "The polar mode at 39 cm⁻¹ is so soft that a small error in the forces would move it far.", "The remaining notes are on the crystal's structure and ground state.", "The crystal lies 7 meV per atom above another structure of this formula, one from our own calculations in space group P-1."]}, "run_times": {"this_property": ["r²SCAN DFPT Γ-point phonons, permittivity and Born charges with their ground state (16 atoms, 50 k-points, further k-points of its own for the field's response): 71 s on 16 vCPUs (Intel Xeon)."]}}